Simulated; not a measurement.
{"series": "Selective deposition: NiCp₂ [bis(cyclopentadienyl)nickel] on a layer of aniline on each surface", "what_changes": "the surface", "about": "These values are gathered from the members' own records, and the series may have further members that aren't given here. A pair of members is compared in the methods that have both. The methods disagree on it if two put it in opposite orders, each by more than any stated margin, and it's otherwise too close to tell if one is within that margin. Signs are counted likewise. A percentage is null where the mean size is within the margin. Agreement between methods doesn't show that they're right.", "quantities": [{"quantity": "the whole precursor's adsorption energy on the full layer, in eV", "methods_and_checks": ["Plane-wave PAW DFT on slabs in the DFT code. Learned potentials proposed the structures, r²SCAN+rVV10 converged them, and any other method is a single point on those. Energies have no zero-point terms. Each member has the fastest of its searched reactions, by transition-state theory at 250 °C and 10 Pa, so the sort can change along the series. A product can fall back until its by-product leaves, or until a further step uses it up, which is assumed to take a second. An H atom that splits off an arriving molecule on a metal is assumed not to return. The layer is one packing in a small periodic cell, on an ideal slab, and a missing molecule repeats in every cell. A real layer has a range of gaps, and boundaries and dirt, and can spread aside to make room. A co-reactant can also change it, as by hydrolysing a silane's remaining ligands. So these numbers don't say whether a real film grows. No barrier in a layer has been checked against a measurement. Forty cases on layers were searched again, from another seed and with twice the effort. In r²SCAN+rVV10, 76 bound states moved by 0.06 eV on average (5% of the binding), and three were lower by 0.2 to 0.9 eV. 126 reactions' tops moved by 0.15 eV (13% of their mean distance from the gas's level): 12 were lower by 0.2 to 1.3 eV, and 14 higher by 0.2 to 1.0. So the fastest rate at 250 °C moved over a hundredfold on 17 of 75 faces. Both searches share their potentials and their rules for sites, and can miss the same path. These are calculated steps on ideal slabs, and no forecast of whether or where a film grows, even where the methods agree. A rule that we built on such steps called 22 of 50 published cases of selective deposition rightly (44%), where always saying “no selectivity” gets 25."], "members": [{"member": "bare Ru(0001)", "r²SCAN+rVV10": -0.89, "rev-vdW-DF2": -0.75, "optB88-vdW": -0.95}, {"member": "bare TiN(100)", "r²SCAN+rVV10": -0.49, "rev-vdW-DF2": -0.43, "optB88-vdW": -0.61}]}, {"quantity": "the energy of the fastest reaction's top on the full layer, from the reactants, in eV", "methods_and_checks": ["Plane-wave PAW DFT on slabs in the DFT code. Learned potentials proposed the structures, r²SCAN+rVV10 converged them, and any other method is a single point on those. Energies have no zero-point terms. Each member has the fastest of its searched reactions, by transition-state theory at 250 °C and 10 Pa, so the sort can change along the series. A product can fall back until its by-product leaves, or until a further step uses it up, which is assumed to take a second. An H atom that splits off an arriving molecule on a metal is assumed not to return. The layer is one packing in a small periodic cell, on an ideal slab, and a missing molecule repeats in every cell. A real layer has a range of gaps, and boundaries and dirt, and can spread aside to make room. A co-reactant can also change it, as by hydrolysing a silane's remaining ligands. So these numbers don't say whether a real film grows. No barrier in a layer has been checked against a measurement. Forty cases on layers were searched again, from another seed and with twice the effort. In r²SCAN+rVV10, 76 bound states moved by 0.06 eV on average (5% of the binding), and three were lower by 0.2 to 0.9 eV. 126 reactions' tops moved by 0.15 eV (13% of their mean distance from the gas's level): 12 were lower by 0.2 to 1.3 eV, and 14 higher by 0.2 to 1.0. So the fastest rate at 250 °C moved over a hundredfold on 17 of 75 faces. Both searches share their potentials and their rules for sites, and can miss the same path. These are calculated steps on ideal slabs, and no forecast of whether or where a film grows, even where the methods agree. A rule that we built on such steps called 22 of 50 published cases of selective deposition rightly (44%), where always saying “no selectivity” gets 25."], "members": [{"member": "bare Ru(0001)", "note": "NiCp₂ → C₁₀H₉Ni* + H*, by C–H scission. Its top is a constrained structure, and no saddle.", "r²SCAN+rVV10": -0.62, "rev-vdW-DF2": -0.53, "optB88-vdW": -0.63}, {"member": "bare TiN(100)", "note": "[C₆H₆N]* + NiCp₂ → C₅H₅* + [C₆H₆N]Ni(C₅H₅), where the inhibitor's group is in square brackets. Its top is a constrained structure, and no saddle.", "r²SCAN+rVV10": 3.8, "rev-vdW-DF2": 4.17, "optB88-vdW": 3.89}]}, {"quantity": "the whole precursor's adsorption energy on the layer with one molecule missing, in eV", "methods_and_checks": ["Plane-wave PAW DFT on slabs in the DFT code. Learned potentials proposed the structures, r²SCAN+rVV10 converged them, and any other method is a single point on those. Energies have no zero-point terms. Each member has the fastest of its searched reactions, by transition-state theory at 250 °C and 10 Pa, so the sort can change along the series. A product can fall back until its by-product leaves, or until a further step uses it up, which is assumed to take a second. An H atom that splits off an arriving molecule on a metal is assumed not to return. The layer is one packing in a small periodic cell, on an ideal slab, and a missing molecule repeats in every cell. A real layer has a range of gaps, and boundaries and dirt, and can spread aside to make room. A co-reactant can also change it, as by hydrolysing a silane's remaining ligands. So these numbers don't say whether a real film grows. No barrier in a layer has been checked against a measurement. Forty cases on layers were searched again, from another seed and with twice the effort. In r²SCAN+rVV10, 76 bound states moved by 0.06 eV on average (5% of the binding), and three were lower by 0.2 to 0.9 eV. 126 reactions' tops moved by 0.15 eV (13% of their mean distance from the gas's level): 12 were lower by 0.2 to 1.3 eV, and 14 higher by 0.2 to 1.0. So the fastest rate at 250 °C moved over a hundredfold on 17 of 75 faces. Both searches share their potentials and their rules for sites, and can miss the same path. These are calculated steps on ideal slabs, and no forecast of whether or where a film grows, even where the methods agree. A rule that we built on such steps called 22 of 50 published cases of selective deposition rightly (44%), where always saying “no selectivity” gets 25."], "members": [{"member": "bare Ru(0001)", "r²SCAN+rVV10": -3.29, "rev-vdW-DF2": -3.22, "optB88-vdW": -2.97}, {"member": "bare TiN(100)", "r²SCAN+rVV10": -0.69, "rev-vdW-DF2": -0.61, "optB88-vdW": -0.85}]}, {"quantity": "the energy of the fastest reaction's top on the layer with one molecule missing, from the reactants, in eV", "methods_and_checks": ["Plane-wave PAW DFT on slabs in the DFT code. Learned potentials proposed the structures, r²SCAN+rVV10 converged them, and any other method is a single point on those. Energies have no zero-point terms. Each member has the fastest of its searched reactions, by transition-state theory at 250 °C and 10 Pa, so the sort can change along the series. A product can fall back until its by-product leaves, or until a further step uses it up, which is assumed to take a second. An H atom that splits off an arriving molecule on a metal is assumed not to return. The layer is one packing in a small periodic cell, on an ideal slab, and a missing molecule repeats in every cell. A real layer has a range of gaps, and boundaries and dirt, and can spread aside to make room. A co-reactant can also change it, as by hydrolysing a silane's remaining ligands. So these numbers don't say whether a real film grows. No barrier in a layer has been checked against a measurement. Forty cases on layers were searched again, from another seed and with twice the effort. In r²SCAN+rVV10, 76 bound states moved by 0.06 eV on average (5% of the binding), and three were lower by 0.2 to 0.9 eV. 126 reactions' tops moved by 0.15 eV (13% of their mean distance from the gas's level): 12 were lower by 0.2 to 1.3 eV, and 14 higher by 0.2 to 1.0. So the fastest rate at 250 °C moved over a hundredfold on 17 of 75 faces. Both searches share their potentials and their rules for sites, and can miss the same path. These are calculated steps on ideal slabs, and no forecast of whether or where a film grows, even where the methods agree. A rule that we built on such steps called 22 of 50 published cases of selective deposition rightly (44%), where always saying “no selectivity” gets 25."], "members": [{"member": "bare Ru(0001)", "note": "NiCp₂ → C₁₀H₉Ni* + H*, by C–H scission.", "r²SCAN+rVV10": -2.93, "rev-vdW-DF2": -2.89, "optB88-vdW": -2.62}, {"member": "bare TiN(100)", "note": "[C₆H₅N]H* + NiCp₂ → [C₆H₅N]Ni(C₅H₅)* + CpH, where the inhibitor's group is in square brackets.", "r²SCAN+rVV10": 2.17, "rev-vdW-DF2": 2.43, "optB88-vdW": 2.02}]}]}